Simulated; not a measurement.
{"series": "Competing phases: perovskite ATiO₃ with 6 La for A and 6 Al for Ti in 8 formula units, with its cations in a quasi-random order, stress-free", "what_changes": "A", "about": "These values are gathered from the members' own records, and the series may have further members that aren't given here. A pair of members is compared in the methods that have both. The methods disagree on it if two put it in opposite orders, each by more than any stated margin, and it's otherwise too close to tell if one is within that margin. Signs are counted likewise. A percentage is null where the mean size is within the margin. Agreement between methods doesn't show that they're right.", "quantities": [{"quantity": "its energy over the compounds into which it could split, in meV per formula unit", "methods_and_checks": ["DFT in VASP at 0 K, in small ordered cells, from structures that the learned potential PET-MAD proposed. Each functional has its own relaxations, but for HSE06, which is on the r²SCAN+rVV10 structures. For such cells it has no check against measurements. A doped cell is one arrangement in one shape of cell, either of which can decide the sign of a change."], "members": [{"member": "Ba", "note": "As the cell repeats, its remaining Ba and Ti atoms form endless rows of sites under 4 Å apart.", "r²SCAN+rVV10": 124.5, "PBEsol": 106.6, "LDA": 103.7, "HSE06": 115.5}, {"member": "Ca", "note": "As the cell repeats, its remaining Ca and Ti atoms form endless rows of sites under 4 Å apart.", "r²SCAN+rVV10": 66.1, "PBEsol": 53.7, "LDA": 64.5, "HSE06": 52.6}, {"member": "Sr", "note": "As the cell repeats, its remaining Sr and Ti atoms form endless rows of sites under 4 Å apart.", "r²SCAN+rVV10": 50.0, "PBEsol": 38.2, "LDA": 37.0, "HSE06": 44.9}], "agreement": {"margin": 1.5, "all methods": {"on_each_member's_sign": {"agree": 3, "disagree": 0}, "on_each_pair's_order": {"agree": 3, "disagree": 0}}, "PBEsol against r²SCAN+rVV10": {"on_each_member's_sign": {"agree": 3, "disagree": 0}, "on_each_pair's_order": {"agree": 3, "disagree": 0}, "mean_difference": -14.0, "mean_absolute_difference_as_percent_of_the_mean_size": 17.5, "mean_absolute_difference_in_changes_between_members_as_percent_of_their_mean_size": 8.2}, "LDA against r²SCAN+rVV10": {"on_each_member's_sign": {"agree": 3, "disagree": 0}, "on_each_pair's_order": {"agree": 3, "disagree": 0}, "mean_difference": -11.8, "mean_absolute_difference_as_percent_of_the_mean_size": 14.7, "mean_absolute_difference_in_changes_between_members_as_percent_of_their_mean_size": 25.8}, "HSE06 against r²SCAN+rVV10": {"on_each_member's_sign": {"agree": 3, "disagree": 0}, "on_each_pair's_order": {"agree": 3, "disagree": 0}, "mean_difference": -9.2, "mean_absolute_difference_as_percent_of_the_mean_size": 11.5, "mean_absolute_difference_in_changes_between_members_as_percent_of_their_mean_size": 11.3}}}]}